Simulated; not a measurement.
{"property": "segregation of a dopant, solute or vacancy to a planar fault", "host": "Al", "host_structure": "fcc", "fault": "top of the slip by 1/6[1 1 -2] on (1 1 1)", "guest": "a vacancy of Al", "series": ["Guests on sites of Al at the top of the slip by 1/6[1 1 -2] on (1 1 1) in fcc Al"], "definition": "A segregation energy is that of the cell with the guest at a site, less that with it at the reference, 10.4 Å from the fault's middle. A negative one means that the fault binds the guest. The crystal has slipped by 0.62 of the vector, where its energy is highest, so a negative one lowers the barrier to slip.", "method": "r²SCAN, with plane waves and PAW, in a fixed periodic cell of 120 sites, in which the faults lie 23 Å apart and the guest 9.8 Å from its images. The learned potential PET-MAD, which knows no charge, relaxed 15 starts, with the guest or its neighbours pushed off each site. r²SCAN relaxed every atom, from each ideal site, keeping each start's symmetry, with each atomic plane's centre held sideways. The plane waves faded out smoothly about a cutoff of 300 eV, with Gaussian smearing of 0.2 eV, and energies are taken to zero width. It was relaxed on 4×4×2 k-points, and its energy is on 10×10×3. The DFT code's search for lower electronic states ran on each final structure, on the coarser mesh, and included magnetic ones. PBEsol and RPBE repeated the main sites as single points on r²SCAN's structures, at 300 and 300 eV. The structures were scaled by 1.005 for PBEsol and 1.018 for RPBE, which brings the pure host to that functional's own volume. There is no spin–orbit coupling, and no vibration or temperature. Neighbours are listed out to 3.45 Å, or to 1.22 times the nearest one's distance if that is more.", "known_errors": "These segregation energies haven't been checked against measurements. Wider or longer cells, or denser k-meshes, moved the energies of ten substitutional solutes in nonmagnetic elemental metals by 0.005 eV (5%) on average, and at most by 0.02. Larger cells weren't tried in compounds. A search with three times the starts and no symmetry changed one of 13 cases drawn at random, none of them an interstitial, by over 0.01 eV. That was Ni in TiN, by 0.06, which can leave its site in several directions. A metal's expansion is an estimate, corrected by the finer mesh's stress and a guessed stiffness, and can differ by 0.05 Å from its relaxed structure's.", "segregation_energy_on_the_site_nearest_the_fault's_middle_eV": {"r2SCAN": -0.084, "PBEsol": -0.035, "RPBE": -0.025}, "agreement": "The methods agree on the sign. They span 0.059, or 123% of their mean size.", "sites": [{"height_ang": -1.19, "segregation_energy_eV": {"r2SCAN": -0.084, "PBEsol": -0.035, "RPBE": -0.025}, "r2SCAN": {"without_the_guest": {"neighbours_ang": "2 Al at 2.783, 6 Al at 2.825, 3 Al at 2.832, 1 Al at 3.283"}, "neighbours_ang": "2 Al at 2.681, 4 Al at 2.772, 2 Al at 2.780, 1 Al at 2.787, 2 Al at 2.829, 1 Al at 3.294", "segregation_on_the_coarser_mesh_eV": -0.098}}, {"height_ang": -3.51, "segregation_energy_eV": {"r2SCAN": -0.026, "PBEsol": -0.009, "RPBE": -0.008}, "r2SCAN": {"without_the_guest": {"neighbours_ang": "9 Al at 2.824, 3 Al at 2.832"}, "neighbours_ang": "1 Al at 2.775, 5 Al at 2.783, 6 Al at 2.788", "segregation_on_the_coarser_mesh_eV": -0.043}}, {"height_ang": -5.82, "segregation_energy_eV": {"r2SCAN": 0.007}, "r2SCAN": {"without_the_guest": {"neighbours_ang": "12 Al at 2.825"}, "neighbours_ang": "3 Al at 2.775, 3 Al at 2.781, 6 Al at 2.789", "segregation_on_the_coarser_mesh_eV": -0.023}}, {"height_ang": -8.12, "segregation_energy_eV": {"r2SCAN": -0.005}, "r2SCAN": {"without_the_guest": {"neighbours_ang": "12 Al at 2.826"}, "neighbours_ang": "6 Al at 2.778, 6 Al at 2.788", "segregation_on_the_coarser_mesh_eV": -0.006}}, {"height_ang": -10.43, "role": "the reference", "stands_at_eV": 0.0, "r2SCAN": {"without_the_guest": {"neighbours_ang": "12 Al at 2.826"}, "neighbours_ang": "6 Al at 2.778, 6 Al at 2.789"}}], "relaxation_volume_at_the_reference_from_the_cell's_pressure_r2SCAN_ang3": -3.7, "clean_fault_r2SCAN": {"energy_mJ_per_m2": 218, "expansion_along_the_normal_ang": 0.09, "volume_for_each_site_ang3": 16.02}, "perfect_crystal_r2SCAN": {"space_group": "Fm-3m (225)", "unstrained_cell_to_which_the_indices_refer": {"a_ang": 3.995, "b_ang": 3.995, "c_ang": 3.995, "alpha": 90.0, "beta": 90.0, "gamma": 90.0}, "bulk_modulus_at_fixed_shape_and_sites_GPa": 92}, "structures_r2SCAN": {"about": "The atoms are those nearest the guest, in Å from it, with z along the fault's normal.", "cell_ang": [[8.475, -4.893, 0.0], [0.0, 9.786, 0.0], [-0.537, 1.321, 23.177]], "at_a_height_of_-1.19_ang": ["Al -0.525 1.294 2.287", "Al 0.859 -1.102 2.289", "Al -1.385 -2.400 0.012", "Al 1.367 2.412 0.019", "Al -2.772 0.001 0.012", "Al 2.772 -0.022 0.019", "Al 1.389 -0.803 -2.271", "Al -0.001 1.605 -2.271", "Al -1.392 -0.803 -2.277", "Al 1.421 -2.446 -0.016", "Al -1.407 2.455 -0.017", "Al -1.960 -1.132 2.394", "Al 2.284 1.319 2.376", "Al 2.812 1.624 -2.288", "Al -0.001 -3.252 -2.303", "Al -2.816 1.626 -2.304", "Al -0.536 -3.565 2.381", "Al -3.356 1.319 2.380", "Al 3.706 -1.127 2.387", "Al 0.878 3.775 2.386", "Al -0.532 -0.307 4.684", "Al 2.292 -3.571 2.379", "Al -1.946 3.772 2.378", "Al 4.224 2.439 0.009", "Al 0.000 -4.881 0.005", "Al -4.226 2.441 0.005", "Al -2.826 -3.258 -2.300", "Al 4.236 -0.812 -2.301", "Al 1.413 0.816 -4.609", "Al -1.412 0.817 -4.614"], "at_the_reference": ["Al -1.390 0.802 2.266", "Al 1.391 0.802 2.267", "Al 0.000 -1.606 2.267", "Al 1.391 -0.803 -2.269", "Al -1.391 -0.803 -2.268", "Al 0.000 1.606 -2.269", "Al 1.394 2.415 -0.002", "Al -1.394 -2.415 0.001", "Al 2.789 0.001 -0.001", "Al 1.394 -2.416 0.000", "Al -2.789 0.000 0.000", "Al -1.394 2.416 -0.001", "Al -2.820 -1.629 2.301", "Al 2.820 -1.629 2.301", "Al 0.000 3.257 2.300", "Al 2.821 1.629 -2.304", "Al 0.000 -3.258 -2.303", "Al -2.821 1.629 -2.304", "Al 0.000 -1.631 -4.608", "Al 0.000 1.631 4.609", "Al 1.413 0.816 -4.608", "Al -1.413 -0.816 4.609", "Al 1.414 -4.075 2.302", "Al 1.412 -0.817 4.609", "Al -2.823 3.262 2.301", "Al -1.412 0.816 -4.609", "Al 2.823 3.263 2.301", "Al -4.237 0.813 2.302", "Al 4.237 -0.813 -2.305", "Al -2.823 -3.262 -2.304"]}, "run_times": ["r²SCAN relaxation of the perfect crystal, in the DFT code (1 atoms): 9 s on 8 vCPUs (AMD EPYC).", "r²SCAN single points of the perfect crystal, in the DFT code (10 atoms): 59 s on 8 vCPUs (AMD EPYC).", "r²SCAN relaxations and single points along a slip, in the DFT code, 2 runs (10 atoms): 62 to 598 s each on 16 vCPUs (AMD EPYC).", "a search of a guest's sites and forms on the learned potential PET-MAD (120 atoms): 45 s on 16 vCPUs (AMD EPYC).", "r²SCAN runs of the wide cell without a guest, in the DFT code, 2 runs (120 atoms): 200 to 210 s each on 16 vCPUs (AMD EPYC, Intel Xeon).", "r²SCAN relaxation and single point of a guest at one site, in the DFT code, 5 runs (119 atoms): 606 to 755 s each on 16 vCPUs (Intel Xeon, Intel Xeon 6975P-C).", "PBEsol search for the perfect crystal's volume, in the DFT code (1 atoms): 4 s on 8 vCPUs (AMD EPYC).", "PBEsol single points on r²SCAN's structures, in the DFT code, 3 runs (119 atoms): 283 to 788 s each on 16 vCPUs (Intel Xeon, Intel Xeon 6975P-C).", "RPBE search for the perfect crystal's volume, in the DFT code (1 atoms): 5 s on 8 vCPUs (AMD EPYC).", "RPBE single points on r²SCAN's structures, in the DFT code, 3 runs (119 atoms): 183 to 620 s each on 16 vCPUs (AMD EPYC, Intel Xeon Platinum 8488C)."]}